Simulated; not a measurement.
{"formula": "Cs3ScF6", "space_group": "P2_1/c", "property": "effective masses", "method": {"name": "r²SCAN without spin–orbit coupling or phonons, as the bare bands' conductivity masses, averaged over each edge's carriers at 300 K", "program": "The DFT code and BoltzTraP2 26.3.1", "known_error": "We have no test on bands as narrow as its holes', whose masses depend strongly on the functional, and whose real carriers often hop as small polarons, while in our tests the electrons' masses of 12 semiconductors were 8% off HSE06's."}, "notes": ["A carrier's mass is the harmonic mean over directions.", "The distance to the next band is the least at one k-point, among the states within 0.1 eV of the edge.", "A density-of-states mass gives the effective density of states at 300 K, and can lie under the conductivity mass where a band isn't parabolic.", "Coordinates of k are in the reciprocal axes of the conventional cell.", "The remaining notes are on the crystal's structure and ground state.", "The gap of a halide in r²SCAN is typically 25 to 35% too narrow, by our tests."], "structure": {"cell": {"a": 6.819, "b": 6.786, "c": 11.867, "beta": 126.41}, "sites": [["Cs", "2a", 0, 0, 0], ["Cs", "4e", 0.2437, 0.0271, 0.7524], ["Sc", "2d", 0.5, 0, 0.5], ["F", "4e", 0.2327, 0.1848, 0.4601], ["F", "4e", 0.2742, 0.7675, 0.449], ["F", "4e", 0.3781, 0.0263, 0.298]], "relaxed_in": "r²SCAN", "starting_structure": "a guess, made by putting other elements into a known structure and scaling its cell"}, "values": {"electron_mass_mₑ": 0.49, "electron_masses_by_direction_mₑ": {"at 10° from the normal to the ab plane": 0.47, "along b": 0.49, "at 10° from a": 0.52}, "electron_density_of_states_mass_mₑ": 0.49, "effective_density_of_conduction_states_at_300_K_per_cm3": 8.5e+18, "conduction_bottom_at": "Γ", "distance_to_the_next_conduction_band_eV": 0.39, "hole_mass_mₑ": 21, "hole_masses_by_direction_mₑ": {"at 9° from the normal to the ab plane": 17, "at 9° from a": 24, "along b": 24}, "hole_density_of_states_mass_mₑ": 18, "effective_density_of_valence_states_at_300_K_per_cm3": 1.9e+21, "valence_top_at": "zone-boundary point k = (0.5, 0, −1)", "distance_to_the_next_valence_band_eV": 0.0}, "ground_state": {"method": "r²SCAN", "program": "dft", "energy_above_hull_meV_per_atom": 0, "magnetic_order": "none"}, "run_times": {"this_property": ["r²SCAN single point with band energies, 6 runs (20 atoms, 24 k-points): from 6 s (bands at 33 k-points) to 29 s (bands at 320 k-points) on 16 vCPUs, summing to 1.8 min.", "BoltzTraP2, band interpolation and Boltzmann transport (20 atoms, 18 bands, 455 irreducible k-points): 24 s on 4 vCPUs (AMD EPYC).", "Together these used 30 vCPU-minutes."]}}